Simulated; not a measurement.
{"material": "P2₁/m Ir₄Si₅(001) on P4₂/mnm MnF₂(101)", "family": "metals on semiconductors and insulators", "design": {"substrate": "MnF2", "film": "Ir4Si5", "fit": 1}, "method": "One abrupt interface between two stoichiometric slabs in vacuum, at 0 K, with the film strained to the substrate. Indices are on the axes of each space group's standard setting. Each crystal was relaxed beforehand in r²SCAN+rVV10 in VASP. The learned potential PET-MAD ranked its faces and endings, and with D3 chose the arrangement, and but for magnetic metals and some other magnets set the film's thinning and inner displacements and each slab's far face, which DFT holds as they are. r²SCAN+rVV10 in our DFT code (PAW, 480 eV, dipole correction) relaxed up to 6 Å on each side of the interface, and the same atoms of each slab alone, for up to three pairs of endings. The values are those of the pair with the highest work of separation less the cost of its two cuts, which is the potential's less what the bare slabs gain in DFT. Band edges are those of the unstrained bulk crystals in HSE06, plus any spin–orbit shift from r²SCAN in VASP, lined up by the atoms' potentials in each slab's middle, and followed to the interface along any field there.", "check_against_measurements": {"summary": "The barriers were compared with published measurements on 249 pairs, whatever face was measured and with a pair's two barriers related by its measured gap, and were 0.45 eV off for electrons and 0.53 for holes (root mean square), with the largest misses on wide gaps. Their differences between two substrates under one metal beat predicting none, though for electrons only narrowly without the gaps of over 5 eV, but those between two metals on one substrate didn't: they were 0.44 eV off against 0.38, though 70% of those measured at 0.2 eV or more had the right sign. The works were compared with those of 62 pairs, mostly from liquid drops on ceramics or glass and then raised by 28% (the median by which the solid metals' calculated surface energies exceed their liquids' measured surface tensions), and were 0.76 J/m² too high on average, most of all on nitrides, SiC and diamond, and their differences were worse than predicting none (1.04 against 0.54 J/m²). The dipole is unchecked. Where two metals' barriers were calculated to differ by 0.65 eV or more, the measured difference was typically a third of that, so a ranking of metals is the calculation's, and may not hold in real contacts. The 25 electron barriers that were calculated at 0.6 eV or less, with 1.5 eV or more for holes, were 0.5 eV too low on average. About a fifth of the library was added after this comparison: most of its magnets, ordered alloys and semimetals, every crystal of over 24 atoms, and those with Pr, Nd or a noble gas. Eleven electron barriers with those metals, seven of them Cr's, were then 0.77 eV off, or 0.43 without Cr on BN, which was 2.2 eV too low. Three more were stopped unfinished.", "properties": {"electron barrier": {"bar": "missed, with an error in a change of substrate of 0.63 eV, against a bar of 0.40 and 1.31 for predicting no change", "least_change_taken_as_resolved": "0.65 eV"}, "hole barrier": {"bar": "missed, with an error in a change of substrate of 0.80 eV, against a bar of 0.40 and 1.71 for predicting no change", "least_change_taken_as_resolved": "0.8 eV"}}, "failed": {"a barrier's change between two metals on one substrate": "an error of 0.44 eV, against a bar of 0.40 and 0.38 for predicting no change", "work of separation": "an error in a change of 1.04 J/m², against a bar of 0.45 and 0.54 for predicting no change"}}, "known_limit": "Against measurements of liquid metals on crystals with a gap, this method's works of separation did worse than predicting no change. They are those of ideal, clean faces, and can be many times the measured ones, above all on diamond, SiC and nitrides.", "warnings": ["HSE06 can miss a magnet's gap by over 1 eV. It makes those of iron(III)'s and chromium(III)'s oxides too wide, and those of manganese(II)'s compounds too narrow.", "Nothing tests how far the two crystals would react in time, or whether this interface could be grown. Other faces, endings or oxygen contents can give very different values."], "substrate": {"formula": "MnF2", "space_group": "P4_2/mnm", "lattice_lengths_A": [4.835, 4.835, 3.29], "face": "(101)", "cells_in_the_ending": 1, "outer_planes_before_relaxing": "F₂, Mn₂ at 0.8 Å, F₂ at 1.7 Å, F₂ at 2.7 Å", "on_the_relaxed_bare_face": "each element's outermost atom lies at a depth of 0.0 Å for F and 0.8 Å for Mn", "space_group_note": "The group is that without the spins. The cell was relaxed in a magnetic order of lower symmetry.", "hse06_gap_eV": 4.82, "r2scan_rvv10_gap_without_spin_orbit_coupling_eV": 2.88, "spin_orbit_coupling_included": false, "bare_ionisation_energy_eV": 7.04, "bare_electron_affinity_eV": 2.23}, "film": {"formula": "Ir4Si5", "space_group": "P2_1/m", "lattice_lengths_A": [5.893, 3.611, 12.346], "face": "(001)", "cells_in_the_ending": 1, "outer_planes_before_relaxing": "Si, Si at 1.0 Å, Ir₂ at 1.6 Å, Si at 2.7 Å", "on_the_relaxed_bare_face": "each element's outermost atom lies at a depth of 0.0 Å for Si and 1.4 Å for Ir", "note": "The lattice lengths are the unstrained crystal's, and the bare levels the strained film's.", "bare_work_function_eV": 4.36}, "fit": "4 cells of Ir₄Si₅(001) on 3 of MnF₂(101), with [100] along [10-1], in 84.8 Å² and 198 atoms; the film is strained by +0.4% and −0.8% in the plane and +0.2% along its normal", "values": {"electron_barrier_eV": 2.21, "hole_barrier_eV": 2.61, "work_of_separation_J_per_m2": 1.1, "shortest_distance_across_A": 1.7, "interface_dipole_eV": -0.07}, "standard_errors": {}, "definitions": {"electron_barrier_eV": "The substrate's conduction edge less the Fermi level.", "hole_barrier_eV": "The Fermi level less the substrate's valence edge.", "work_of_separation_J_per_m2": "The energy to part the interface into two relaxed slabs, with the film still strained.", "shortest_distance_across_A": "The shortest distance between an atom of the substrate and one of the film.", "interface_dipole_eV": "How far joining raises the film's levels against the substrate's, from where a common vacuum level puts them."}, "search": ["the learned potential PET-MAD, with D3's dispersion, relaxed 48 placings of 3 pairs of endings, and has a work of separation of 1.17 J/m² for this one", "MnF₂ ends, before relaxing and in one cell of its face, in F₂, Mn₂ at 0.8 Å, F₂ at 1.7 Å, F₂ at 2.7 Å", "Ir₄Si₅ ends, before relaxing and in one cell of its face, in Si, Si at 1.0 Å, Ir₂ at 1.6 Å, Si at 2.7 Å", "the potential has no spin, and was given Zn in place of Mn", "in the search, magnetic MnF₂ kept its bulk's structure throughout"], "other_endings": ["in the same DFT with Ir₄Si₅ ending in Si, Ir at 0.3 Å, Ir at 1.5 Å, Si at 1.9 Å, which ranks 0.34 J/m² behind: electron barrier 2.32 eV, hole barrier 2.50 eV, dipole +0.23 eV and work of separation 0.77 J/m², with a bare work function of 4.78 eV for Ir₄Si₅ and Si–F nearest across (its joined cell's furthest atom, of Mn, moved 0.93 Å; less sure, for an unsettled relaxation)", "in the same DFT with Ir₄Si₅ ending in Ir, Si at 0.3 Å, Si at 1.1 Å, Si at 2.1 Å, which ranks 0.53 J/m² behind: electron barrier 2.78 eV, hole barrier 2.03 eV, dipole +0.07 eV and work of separation 0.73 J/m², with a bare work function of 5.08 eV for Ir₄Si₅ and Si–F nearest across (its joined cell's furthest atom, of F, moved 0.62 Å)"], "bonding": "shortest distance across 1.70 Å (Si–F, the film's atom first); contacts within 1.17 times their covalent radii and 0.7 Å of both atoms' shortest: Si–F 4.7 per nm² at 1.70–1.88 Å, Si–Mn 3.5 per nm² at 2.46–2.64 Å, Ir–Mn 3.5 per nm² at 2.88–3.21 Å", "magnetism": ["bulk MnF₂ is antiferromagnetic, with 4.6 µB on Mn, which came lowest from 7 collinear starts in VASP's r²SCAN before it was relaxed, by 15 meV for each magnetic atom; longer and non-collinear orders weren't tried, and the real crystal's may differ", "in our DFT code's spheres, which differ from VASP's, its magnetic atoms nearest the interface have 3.7 to 4.1 µB on Mn, against 4.1 µB on Mn at the bare face; inside the slab they have 4.2 µB on Mn", "MnF₂'s cells are counted as magnetic ones, and its slab's moments needn't cancel", "with spins started as in the bulk, the joined cell has −1.2 µB, and its parts 0.0"], "moments_of_the_structures_atoms_bohr_magnetons": [0.0, -0.0, 4.17, -4.17, -0.03, 0.03, -0.03, 0.03, 4.2, -4.2, -0.03, 0.03, -0.03, 0.03, 4.2, -4.2, -0.03, 0.03, -0.03, 0.03, 4.2, -4.2, -0.03, 0.03, -0.03, 0.03, 4.2, -4.2, -0.03, 0.03, -0.04, 0.03, 4.21, -4.2, -0.04, 0.03, -0.03, 0.02, 3.68, -4.01, 0.0, 0.01, 0.0, -0.0, 4.17, -4.17, -0.03, 0.03, -0.03, 0.03, 4.2, -4.2, -0.03, 0.03, -0.03, 0.03, 4.2, -4.2, -0.03, 0.03, -0.03, 0.03, 4.2, -4.2, -0.03, 0.03, -0.03, 0.03, 4.2, -4.2, -0.03, 0.03, -0.02, 0.02, 4.15, -4.19, -0.03, 0.02, -0.02, 0.02, 4.04, -4.13, -0.0, -0.01, 0.0, -0.0, 4.17, -4.17, -0.03, 0.03, -0.03, 0.03, 4.2, -4.2, -0.03, 0.03, -0.03, 0.03, 4.2, -4.2, -0.03, 0.03, -0.03, 0.03, 4.2, -4.2, -0.03, 0.03, -0.03, 0.03, 4.2, -4.2, -0.03, 0.03, -0.02, 0.03, 4.09, -4.1, -0.0, 0.03, 0.0, 0.03, 3.92, -4.0, -0.01, -0.02, -0.0, -0.0, -0.0, -0.0, -0.0, -0.0, -0.0, -0.0, -0.0, -0.0, -0.01, -0.0, 0.0, -0.0, -0.02, -0.02, -0.0, 0.0, -0.0, -0.0, -0.0, -0.0, -0.0, -0.0, -0.0, -0.0, -0.0, -0.0, -0.0, -0.0, -0.0, -0.01, 0.03, -0.01, -0.0, -0.0, -0.0, -0.0, -0.0, -0.0, -0.0, -0.0, -0.0, -0.0, -0.0, -0.0, -0.0, -0.0, -0.0, -0.01, -0.04, -0.02, 0.01, -0.12, -0.0, -0.0, -0.0, -0.0, -0.0, -0.0, -0.0, -0.0, -0.0, -0.0, -0.01, -0.0, -0.0, -0.01, -0.04, -0.04, 0.0, -0.04], "structure": {"cell_A": [[0.0, 5.848, 0.0], [-14.506, 0.0, 0.0], [0.0, 0.0, 44.8]], "symbols": "F F Mn Mn F F F F Mn Mn F F F F Mn Mn F F F F Mn Mn F F F F Mn Mn F F F F Mn Mn F F F F Mn Mn F F F F Mn Mn F F F F Mn Mn F F F F Mn Mn F F F F Mn Mn F F F F Mn Mn F F F F Mn Mn F F F F Mn Mn F F F F Mn Mn F F F F Mn Mn F F F F Mn Mn F F F F Mn Mn F F F F Mn Mn F F F F Mn Mn F F F F Mn Mn F F Si Ir Ir Si Si Si Ir Ir Si Si Ir Ir Si Si Ir Ir Si Si Si Ir Ir Si Si Si Ir Ir Si Si Ir Ir Si Si Ir Ir Si Si Si Ir Ir Si Si Si Ir Ir Si Si Ir Ir Si Si Ir Ir Si Si Si Ir Ir Si Si Si Ir Ir Si Si Ir Ir Si Si Ir Ir Si Si", "substrate_atoms": 126, "positions_from_the_learned_potential_A": [[-8.2, 4.04, 7.11], [-8.72, 1.11, 7.11], [-4.84, 5.25, 7.94], [-7.25, 2.33, 7.94], [-6.31, 0.62, 8.76], [-5.78, 3.55, 8.76], [-8.2, 2.19, 9.83], [-8.72, 5.11, 9.83], [-4.84, 3.4, 10.66], [-7.25, 0.48, 10.66], [-6.31, 4.62, 11.48], [-5.78, 1.69, 11.48], [-8.2, 0.34, 12.55], [-8.72, 3.26, 12.55], [-4.84, 1.55, 13.38], [-7.25, 4.48, 13.38], [-6.31, 2.77, 14.2], [-5.78, 5.69, 14.2], [-8.2, 4.34, 15.27], [-8.72, 1.41, 15.27], [-4.84, 5.55, 16.1], [-7.25, 2.63, 16.1], [-6.31, 0.92, 16.92], [-5.78, 3.84, 16.92], [-8.2, 2.49, 17.99], [-8.72, 5.41, 17.99], [-4.84, 3.7, 18.82], [-7.25, 0.78, 18.82], [-6.31, 4.92, 19.64], [-5.78, 1.99, 19.64], [-8.2, 0.64, 20.71], [-8.72, 3.56, 20.71], [-4.84, 1.85, 21.54], [-7.25, 4.77, 21.54], [-6.31, 3.07, 22.36], [-5.78, 0.14, 22.36], [-8.2, 4.63, 23.43], [-8.72, 1.71, 23.43], [-9.67, -0.0, 24.26], [-7.25, 2.92, 24.26], [-6.31, 1.22, 25.08], [-5.78, 4.14, 25.08], [-3.37, 4.04, 7.11], [-3.89, 1.11, 7.11], [-0.0, 5.25, 7.94], [-2.42, 2.33, 7.94], [-1.47, 0.62, 8.76], [-0.95, 3.55, 8.76], [-3.37, 2.19, 9.83], [-3.89, 5.11, 9.83], [-0.0, 3.4, 10.66], [-2.42, 0.48, 10.66], [-1.47, 4.62, 11.48], [-0.95, 1.69, 11.48], [-3.37, 0.34, 12.55], [-3.89, 3.26, 12.55], [-0.0, 1.55, 13.38], [-2.42, 4.48, 13.38], [-1.47, 2.77, 14.2], [-0.95, 5.69, 14.2], [-3.37, 4.34, 15.27], [-3.89, 1.41, 15.27], [-0.0, 5.55, 16.1], [-2.42, 2.63, 16.1], [-1.47, 0.92, 16.92], [-0.95, 3.84, 16.92], [-3.37, 2.49, 17.99], [-3.89, 5.41, 17.99], [-0.0, 3.7, 18.82], [-2.42, 0.78, 18.82], [-1.47, 4.92, 19.64], [-0.95, 1.99, 19.64], [-3.37, 0.64, 20.71], [-3.89, 3.56, 20.71], [-0.0, 1.85, 21.54], [-2.42, 4.77, 21.54], [-1.47, 3.07, 22.36], [-0.95, 0.14, 22.36], [-3.37, 4.63, 23.43], [-3.89, 1.71, 23.43], [-4.84, -0.0, 24.26], [-2.42, 2.92, 24.26], [-1.47, 1.22, 25.08], [-0.95, 4.14, 25.08], [-13.04, 4.04, 7.11], [-13.56, 1.11, 7.11], [-9.67, 5.25, 7.94], [-12.09, 2.33, 7.94], [-11.14, 0.62, 8.76], [-10.62, 3.55, 8.76], [-13.04, 2.19, 9.83], [-13.56, 5.11, 9.83], [-9.67, 3.4, 10.66], [-12.09, 0.48, 10.66], [-11.14, 4.62, 11.48], [-10.62, 1.69, 11.48], [-13.04, 0.34, 12.55], [-13.56, 3.26, 12.55], [-9.67, 1.55, 13.38], [-12.09, 4.48, 13.38], [-11.14, 2.77, 14.2], [-10.62, 5.69, 14.2], [-13.04, 4.34, 15.27], [-13.56, 1.41, 15.27], [-9.67, 5.55, 16.1], [-12.09, 2.63, 16.1], [-11.14, 0.92, 16.92], [-10.62, 3.84, 16.92], [-13.04, 2.49, 17.99], [-13.56, 5.41, 17.99], [-9.67, 3.7, 18.82], [-12.09, 0.78, 18.82], [-11.14, 4.92, 19.64], [-10.62, 1.99, 19.64], [-13.04, 0.64, 20.71], [-13.56, 3.56, 20.71], [-9.67, 1.85, 21.54], [-12.09, 4.77, 21.54], [-11.14, 3.07, 22.36], [-10.62, 0.14, 22.36], [-13.04, 4.63, 23.43], [-13.56, 1.71, 23.43], [0.0, 0.0, 24.26], [-12.09, 2.92, 24.26], [-11.14, 1.22, 25.08], [-10.62, 4.14, 25.08], [-2.09, 5.68, 37.69], [-0.27, 1.26, 37.34], [-2.09, 3.73, 36.27], [-0.27, 5.25, 35.93], [-0.27, 2.06, 35.17], [-2.08, 4.74, 34.16], [-0.27, 0.2, 33.59], [-2.09, 2.48, 33.54], [-0.27, 3.76, 32.48], [-2.06, 0.91, 31.69], [-0.25, 5.48, 30.81], [-2.09, 3.16, 30.82], [-0.25, 1.9, 29.89], [-2.03, 4.9, 29.08], [-0.18, 0.26, 28.09], [-2.07, 2.64, 28.11], [-0.25, 3.84, 27.28], [-1.92, 0.83, 26.72], [-5.71, 5.68, 37.69], [-3.9, 1.26, 37.34], [-5.71, 3.73, 36.27], [-3.9, 5.25, 35.93], [-3.9, 2.06, 35.17], [-5.71, 4.74, 34.16], [-3.9, 0.2, 33.59], [-5.71, 2.48, 33.54], [-3.9, 3.76, 32.48], [-5.71, 0.89, 31.7], [-3.88, 5.49, 30.73], [-5.69, 3.17, 30.87], [-3.89, 1.88, 29.87], [-5.71, 4.87, 29.14], [-3.89, 0.29, 27.87], [-5.69, 2.6, 28.19], [-3.91, 3.85, 27.42], [-5.88, 0.86, 26.73], [-9.34, 5.68, 37.69], [-7.53, 1.26, 37.34], [-9.34, 3.73, 36.27], [-7.53, 5.25, 35.93], [-7.52, 2.06, 35.17], [-9.34, 4.74, 34.16], [-7.53, 0.2, 33.59], [-9.34, 2.48, 33.54], [-7.52, 3.76, 32.48], [-9.37, 0.91, 31.7], [-7.55, 5.49, 30.84], [-9.39, 3.16, 30.79], [-7.55, 1.92, 29.95], [-9.45, 4.83, 29.03], [-7.55, 0.25, 28.16], [-9.44, 2.56, 28.01], [-7.55, 3.81, 27.52], [-9.3, 0.7, 26.55], [-12.96, 5.68, 37.69], [-11.15, 1.26, 37.34], [-12.97, 3.73, 36.27], [-11.15, 5.25, 35.93], [-11.15, 2.06, 35.17], [-12.96, 4.74, 34.16], [-11.15, 0.2, 33.59], [-12.97, 2.48, 33.54], [-11.15, 3.76, 32.48], [-12.95, 0.91, 31.69], [-11.16, 5.48, 30.79], [-12.94, 3.14, 30.75], [-11.17, 1.87, 29.8], [-12.93, 4.72, 29.01], [-11.26, 0.23, 27.99], [-12.86, 2.59, 27.78], [-11.06, 3.92, 27.03], [-12.98, 0.7, 26.29]], "relaxed_positions_A": [[-8.2, 4.04, 7.11], [-8.72, 1.11, 7.11], [-4.84, 5.25, 7.94], [-7.25, 2.33, 7.94], [-6.31, 0.62, 8.76], [-5.78, 3.55, 8.76], [-8.2, 2.19, 9.83], [-8.72, 5.11, 9.83], [-4.84, 3.4, 10.66], [-7.25, 0.48, 10.66], [-6.31, 4.62, 11.48], [-5.78, 1.69, 11.48], [-8.2, 0.34, 12.55], [-8.72, 3.26, 12.55], [-4.84, 1.55, 13.38], [-7.25, 4.48, 13.38], [-6.31, 2.77, 14.2], [-5.78, 5.69, 14.2], [-8.2, 4.34, 15.27], [-8.72, 1.41, 15.27], [-4.84, 5.55, 16.1], [-7.25, 2.63, 16.1], [-6.31, 0.92, 16.92], [-5.78, 3.84, 16.92], [-8.2, 2.49, 17.99], [-8.72, 5.41, 17.99], [-4.84, 3.7, 18.82], [-7.25, 0.78, 18.82], [-6.31, 4.92, 19.64], [-5.78, 1.99, 19.64], [-8.08, 0.73, 20.77], [-8.65, 3.65, 20.68], [-4.85, 1.85, 21.58], [-7.21, 4.85, 21.57], [-6.42, 3.04, 22.34], [-5.61, 0.09, 22.4], [-8.33, 4.76, 23.54], [-8.67, 1.82, 23.44], [-9.85, 0.12, 24.07], [-7.32, 3.1, 24.27], [-6.44, 1.13, 24.78], [-5.75, 4.23, 24.66], [-3.37, 4.04, 7.11], [-3.89, 1.11, 7.11], [0.0, 5.25, 7.94], [-2.42, 2.33, 7.94], [-1.47, 0.62, 8.76], [-0.95, 3.55, 8.76], [-3.37, 2.19, 9.83], [-3.89, 5.11, 9.83], [0.0, 3.4, 10.66], [-2.42, 0.48, 10.66], [-1.47, 4.62, 11.48], [-0.95, 1.69, 11.48], [-3.37, 0.34, 12.55], [-3.89, 3.26, 12.55], [0.0, 1.55, 13.38], [-2.42, 4.48, 13.38], [-1.47, 2.77, 14.2], [-0.95, 5.69, 14.2], [-3.37, 4.34, 15.27], [-3.89, 1.41, 15.27], [0.0, 5.55, 16.1], [-2.42, 2.63, 16.1], [-1.47, 0.92, 16.92], [-0.95, 3.84, 16.92], [-3.37, 2.49, 17.99], [-3.89, 5.41, 17.99], [0.0, 3.7, 18.82], [-2.42, 0.78, 18.82], [-1.47, 4.92, 19.64], [-0.95, 1.99, 19.64], [-3.29, 0.65, 20.8], [-3.89, 3.55, 20.75], [-0.09, 1.83, 21.5], [-2.35, 4.69, 21.55], [-1.64, 2.91, 22.51], [-0.8, -0.03, 22.34], [-3.17, 4.64, 23.54], [-3.98, 1.85, 23.63], [-4.57, -0.03, 24.36], [-2.48, 2.97, 24.55], [-1.82, 0.75, 24.73], [-0.62, 4.04, 25.09], [-13.04, 4.04, 7.11], [-13.56, 1.11, 7.11], [-9.67, 5.25, 7.94], [-12.09, 2.33, 7.94], [-11.14, 0.62, 8.76], [-10.62, 3.55, 8.76], [-13.04, 2.19, 9.83], [-13.56, 5.11, 9.83], [-9.67, 3.4, 10.66], [-12.09, 0.48, 10.66], [-11.14, 4.62, 11.48], [-10.62, 1.69, 11.48], [-13.04, 0.34, 12.55], [-13.56, 3.26, 12.55], [-9.67, 1.55, 13.38], [-12.09, 4.48, 13.38], [-11.14, 2.77, 14.2], [-10.62, 5.69, 14.2], [-13.04, 4.34, 15.27], [-13.56, 1.41, 15.27], [-9.67, 5.55, 16.1], [-12.09, 2.63, 16.1], [-11.14, 0.92, 16.92], [-10.62, 3.84, 16.92], [-13.04, 2.49, 17.99], [-13.56, 5.41, 17.99], [-9.67, 3.7, 18.82], [-12.09, 0.78, 18.82], [-11.14, 4.92, 19.64], [-10.62, 1.99, 19.64], [-13.04, 0.64, 20.74], [-13.65, 3.57, 20.73], [-9.63, 1.95, 21.52], [-12.07, 4.72, 21.52], [-11.04, 3.16, 22.22], [-10.43, 0.07, 22.11], [-12.97, 4.46, 23.45], [-13.86, 1.89, 23.4], [0.3, -0.01, 24.16], [-12.63, 2.78, 24.77], [-11.31, 1.36, 24.17], [-10.96, 4.14, 25.19], [-2.3, 5.76, 37.44], [-0.49, 1.34, 37.09], [-2.3, 3.81, 36.02], [-0.49, 5.33, 35.68], [-0.48, 2.14, 34.92], [-2.3, 4.82, 33.91], [-0.49, 0.27, 33.34], [-2.3, 2.56, 33.3], [-0.48, 3.84, 32.23], [-2.3, 0.98, 31.42], [-0.5, 5.54, 30.56], [-2.34, 3.2, 30.48], [-0.49, 1.95, 29.62], [-2.28, 4.9, 28.8], [-0.43, 0.31, 27.84], [-2.28, 2.71, 27.64], [-0.43, 3.93, 26.96], [-2.15, 0.78, 26.41], [-5.92, 5.76, 37.44], [-4.11, 1.34, 37.09], [-5.93, 3.81, 36.02], [-4.11, 5.33, 35.68], [-4.11, 2.14, 34.92], [-5.92, 4.82, 33.91], [-4.11, 0.27, 33.34], [-5.93, 2.56, 33.3], [-4.11, 3.84, 32.23], [-5.9, 0.98, 31.44], [-4.1, 5.54, 30.47], [-5.89, 3.22, 30.57], [-4.11, 1.92, 29.54], [-5.93, 4.91, 28.86], [-4.14, 0.31, 27.53], [-5.93, 2.7, 27.86], [-4.15, 3.9, 27.09], [-6.12, 0.93, 26.44], [-9.55, 5.76, 37.44], [-7.74, 1.34, 37.09], [-9.55, 3.81, 36.02], [-7.74, 5.33, 35.68], [-7.74, 2.14, 34.92], [-9.55, 4.82, 33.91], [-7.74, 0.27, 33.34], [-9.55, 2.56, 33.3], [-7.74, 3.84, 32.23], [-9.56, 0.97, 31.45], [-7.73, 5.56, 30.58], [-9.56, 3.22, 30.58], [-7.74, 1.96, 29.69], [-9.6, 4.88, 28.88], [-7.78, 0.31, 27.87], [-9.6, 2.67, 27.85], [-7.78, 3.91, 27.21], [-9.55, 0.85, 26.39], [-13.18, 5.76, 37.44], [-11.37, 1.34, 37.09], [-13.18, 3.81, 36.02], [-11.37, 5.33, 35.68], [-11.36, 2.14, 34.92], [-13.18, 4.82, 33.91], [-11.37, 0.27, 33.34], [-13.18, 2.56, 33.3], [-11.36, 3.84, 32.23], [-13.19, 0.98, 31.43], [-11.38, 5.55, 30.57], [-13.18, 3.21, 30.5], [-11.37, 1.95, 29.64], [-13.14, 4.85, 28.81], [-11.36, 0.33, 27.82], [-13.08, 2.71, 27.61], [-11.25, 4.0, 26.93], [-13.15, 0.7, 26.32]], "largest_force_eV_per_A": 0.069}, "run_times": ["structure search with the learned potential PET-MAD and D3 (198 atoms): 319 s on 16 vCPUs (AMD EPYC).", "r²SCAN+rVV10 potentials and edges of a bulk crystal in our DFT code (6 atoms): 6 s on 16 vCPUs (AMD EPYC).", "HSE06 band edges of a bulk crystal in our DFT code (6 atoms): 20 s on 16 vCPUs (Intel Xeon).", "r²SCAN+rVV10 relaxation of a slab in our DFT code, 4 runs (198 atoms): 1,379 to 3,162 s each on 60 vCPUs (Intel Xeon).", "r²SCAN+rVV10 single point of a slab in our DFT code, 3 runs (198 atoms): 432 to 1,194 s each on 60 vCPUs (Intel Xeon).", "r²SCAN+rVV10 relaxation of a slab in our DFT code, 4 runs (72 to 126 atoms): 115 to 2,709 s each on 16 vCPUs (Intel Xeon).", "r²SCAN+rVV10 single point of a slab in our DFT code, 4 runs (72 to 126 atoms): 61 to 421 s each on 16 vCPUs (Intel Xeon).", "r²SCAN+rVV10 relaxation of a slab in our DFT code, 3 runs (198 atoms): 3,662 to 4,617 s each on 60 vCPUs (Intel Xeon)."]}